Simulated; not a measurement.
{"subject": "a clean grain boundary", "material": "Ge (diamond)", "boundary": "Σ19 (532)[-111] symmetric tilt boundary", "method": "Plane-wave PAW DFT in our DFT code, at 0 K, without vibrations or spin–orbit coupling. The cell is a periodic bicrystal of 128 atoms, with two equivalent boundaries about 15 Å apart. r²SCAN relaxed its atoms (to 0.01 eV/Å, from a shaken start in place of the program's test for saddles) and its third vector, with the other two held at r²SCAN's bulk lattice. The boundary's energy is the bicrystal's excess over the perfect crystal, on the same k-points in the plane. The work of separation is the energy to part one boundary into two faces in the same repeat, so it has no plastic work and no larger reconstruction. The faces are as the cut leaves them, and may keep part of the boundary. r²SCAN relaxed the faces on a coarser mesh, and their energy is on the bicrystal's. The values in HSE06 and PBEsol are single points on r²SCAN's structures, scaled evenly to each method's own bulk volume. The bicrystal's mesh has 5 k-points (3 in HSE06), a Gaussian smearing of 0.01 eV is extrapolated to none, and the smooth cutoff's middle is 450 eV in r²SCAN, 300 eV in HSE06 and 450 eV in PBEsol. The search for lower electronic states was on for these energies.", "search": "Potentials only proposed the structures. 1,912 trials, many with annealing, varied the grains' slide and the boundary's number of atoms, in one coincidence cell alone. Most ran on Tersoff's and Kumagai's potentials for silicon, scaled to this lattice, and the learned potential PET-MAD ranked the best. The first two searches, which were independent, ended on the same energy. r²SCAN relaxed 4 candidates, and this is the lowest that ended soundly, or the simplest within 0.003 J/m² plus 0.7% of it. The cut is the weakest that the potential found among 98 flat and wavy ones, with the two weakest compared in r²SCAN.", "lab_check": "Our energies of semiconductors' boundaries have no lab check, as we found no usable measurement in Si or Ge.", "our_tests": "These are of samples from all our crystals. Of 62 boundaries searched again, about three times as long and from other seeds, 4 fell by 3 to 5% in energy and no other by over 1%. In 30, grains 1.7 times as thick changed the energy by 1.3% on average (at most 6.5%), and the excess volume by 0.03 Å (10% of its mean). Relaxing 13 again, with no symmetry and the program's own tolerances and test for saddles, left 12 within 0.5%, while one grain of the other transformed. On six, VASP's r²SCAN was within 3% of our DFT code's in the work of separation, and in the energy within 4%, or 0.003 J/m² for a twin of 0.02.", "doubts": ["Its work of separation is an upper bound, as a larger repeat or a further search may find a weaker cut.", "Some of these results are doubtful; see the notes after them."], "geometry": {"relation": "The upper grain is the lower one turned by 180° about the boundary's normal.", "disorientation_deg": 46.8, "lower_grain's_directions": {"x": "[-111]", "y": "[1-78]"}, "r²SCAN_lattice_constants_A": [5.677, 5.677, 5.677], "in_series": ["symmetric tilt about [-111], at 46.8° (the tilt angle, which is 0° on (110))"]}, "boundary_energy_J_m2": {"r²SCAN": 0.744, "HSE06": 0.742, "PBEsol": 0.629}, "work_of_separation_J_m2": {"r²SCAN": 1.77, "HSE06": 1.75, "PBEsol": 1.63}, "agreement": "The methods agree on the sign of the boundary's energy, and span 15% of r²SCAN's value. The methods agree on the sign of the work of separation, and span 8% of r²SCAN's value.", "r²SCAN_plain_faces": {"about": "r²SCAN relaxed the perfect crystal's slab, 14 Å thick or more and in its smallest repeat, at the flat cut on this plane that the potential found weakest. Where the grains' planes differ, it's the mean of their two slabs. The work to those faces is the work of that cleaving less the boundary's energy.", "work_of_cleaving_the_perfect_crystal_J_m2": 2.38, "work_of_separation_to_those_faces_J_m2": 1.64}, "r²SCAN_form": {"about": "A bond joins atoms within 3.07 Å. An atom is disturbed if its nearest shells, of twelve or more atoms, lie, as a root mean square, over a tenth of the shortest bond from their places in either grain. A hole's radius is the distance from its middle to the nearest nucleus. Counts are for one boundary.", "excess_volume_A3_per_A2": 0.23, "repeat_in_coincidence_cells": 1, "repeat's_area_A2": 99.3, "the_boundary's_plane_is": "a mirror", "disturbed_atoms_per_nm2": 40.3, "net_bonds_missing_per_nm2": 0.0, "bonds_cut_in_separation_per_nm2": 8.1, "shortest_distances_A": {"bicrystal": {"Ge–Ge": 2.38}, "bulk": {"Ge–Ge": 2.46}}, "roomiest_hole's_radius_A": {"bicrystal": 2.89, "bulk": 2.46}}, "r²SCAN_sites": {"about": "The 12 most disturbed of the boundary's unlike sites, and then the bulk's.", "columns": ["element", "height_over_the_boundary_A", "in_each_repeat", "bonds", "shortest_bond_A", "mean_bond_A", "voronoi_volume_A3", "bader_charge_e"], "rows": [["Ge", 0.0, 1, 4, 2.42, 2.48, 22.8, -0.03], ["Ge", 0.0, 1, 4, 2.38, 2.41, 20.7, -0.05], ["Ge", 0.0, 1, 4, 2.44, 2.5, 24.0, 0.0], ["Ge", 1.7, 2, 4, 2.38, 2.43, 21.2, -0.03], ["Ge", 0.0, 1, 4, 2.56, 2.56, 26.2, 0.04], ["Ge", 1.77, 2, 4, 2.41, 2.45, 22.1, -0.03], ["Ge", 0.0, 1, 4, 2.56, 2.62, 27.5, 0.03], ["Ge", 0.0, 1, 4, 2.45, 2.5, 25.8, 0.03], ["Ge", 1.22, 2, 4, 2.43, 2.44, 23.3, -0.03], ["Ge", 1.3, 2, 4, 2.45, 2.51, 25.6, 0.0], ["Ge", 1.97, 2, 4, 2.45, 2.49, 24.4, 0.0], ["Ge", 2.31, 2, 4, 2.43, 2.47, 23.4, 0.02], ["Ge", "bulk", null, 4, 2.46, 2.46, 22.9, 0.0]]}, "band_edges_eV": {"about": "The bicrystal's levels are of its sampled k-points alone, which can miss their extremes by tenths of an eV, and a level within about 0.05 eV of an edge can't be told from it. The grains' edges are the perfect crystal's, aligned by the potentials at the atoms in their middles, and where the grains differ, the edge nearer to midgap is taken, and their offset alone narrows the cell's gap. A level beyond its edge, or a gap wider than the crystal's, comes from that sampling or the thin grains, and means only that no level was found in the gap there.", "r²SCAN": {"gap": 0.42, "the_perfect_crystal's_gap": 0.35, "highest_filled_level_over_the_valence_edge": -0.2, "lowest_empty_level_over_the_conduction_edge": -0.13}, "HSE06": {"gap": 0.72, "the_perfect_crystal's_gap": 0.71, "highest_filled_level_over_the_valence_edge": -0.19, "lowest_empty_level_over_the_conduction_edge": -0.18}}, "r²SCAN_other_forms": [{"repeat_in_coincidence_cells": 1, "boundary_energy_J_m2": 0.756, "excess_volume_A3_per_A2": 0.15}, {"repeat_in_coincidence_cells": 1, "boundary_energy_J_m2": 0.756, "excess_volume_A3_per_A2": 0.18}], "r²SCAN_structure": {"about": "The relaxed bicrystal, in Cartesian Å. One boundary lies at z = 14.97, and the other at about 0.", "cell": [[9.832, 0.0, 0.0], [-3.277, 10.102, 0.0], [0.0, 0.0, 29.931]], "atoms": ["Ge 4.17 1.24 0.00", "Ge 5.92 3.05 0.00", "Ge 0.85 8.78 0.00", "Ge 4.39 4.96 0.00", "Ge 5.44 7.16 0.00", "Ge 3.41 8.80 0.00", "Ge 0.47 5.25 1.22", "Ge 0.42 1.38 1.30", "Ge 2.76 4.57 1.70", "Ge 2.73 2.06 1.77", "Ge -0.36 7.48 1.85", "Ge 6.92 7.45 1.97", "Ge 6.87 3.43 2.31", "Ge -0.54 3.38 2.40", "Ge 3.72 9.59 2.52", "Ge 6.19 9.63 2.78", "Ge 6.15 5.56 3.37", "Ge 3.71 5.53 3.67", "Ge 6.12 1.55 3.69", "Ge 3.68 1.61 3.94", "Ge 2.87 7.79 4.08", "Ge 0.40 7.74 4.19", "Ge 0.40 3.68 4.72", "Ge 2.87 3.66 5.00", "Ge -2.88 9.88 5.13", "Ge -0.43 9.82 5.21", "Ge -0.39 5.86 5.60", "Ge 6.99 5.82 5.65", "Ge 6.96 1.85 6.04", "Ge -0.41 1.86 6.15", "Ge 3.68 8.05 6.39", "Ge 6.14 7.99 6.48", "Ge 6.14 3.96 7.04", "Ge 3.69 3.93 7.23", "Ge 6.15 0.02 7.45", "Ge 0.41 10.08 7.52", "Ge 2.87 6.17 7.74", "Ge 0.42 6.14 7.92", "Ge 0.41 2.12 8.48", "Ge 2.87 2.05 8.57", "Ge 6.97 8.24 8.81", "Ge -0.41 8.25 8.93", "Ge -0.43 4.28 9.31", "Ge 6.95 4.25 9.36", "Ge 6.98 0.29 9.76", "Ge 9.43 0.22 9.83", "Ge 3.68 6.44 9.97", "Ge 6.15 6.42 10.24", "Ge 6.16 2.36 10.78", "Ge 3.69 2.31 10.89", "Ge 2.87 8.49 11.02", "Ge 0.43 8.56 11.28", "Ge 2.84 4.57 11.30", "Ge 0.40 4.54 11.59", "Ge 0.37 0.47 12.18", "Ge 2.83 0.51 12.44", "Ge 7.09 6.72 12.57", "Ge -0.31 6.67 12.66", "Ge -0.37 2.65 13.00", "Ge 6.92 2.62 13.12", "Ge 3.82 8.04 13.19", "Ge 3.79 5.53 13.26", "Ge 6.13 8.72 13.66", "Ge 6.09 4.86 13.75", "Ge 0.63 7.05 14.97", "Ge 5.70 1.32 14.97", "Ge 2.17 5.14 14.97", "Ge 1.12 2.94 14.97", "Ge 3.14 1.30 14.97", "Ge 2.39 8.86 14.97", "Ge 6.09 4.86 16.18", "Ge 6.13 8.72 16.27", "Ge 3.79 5.53 16.67", "Ge 3.82 8.04 16.74", "Ge 6.92 2.62 16.81", "Ge -0.37 2.65 16.93", "Ge -0.31 6.67 17.27", "Ge 7.09 6.72 17.36", "Ge 2.83 0.51 17.49", "Ge 0.37 0.47 17.75", "Ge 0.40 4.54 18.34", "Ge 2.84 4.57 18.63", "Ge 0.43 8.56 18.65", "Ge 2.87 8.49 18.91", "Ge 3.69 2.31 19.04", "Ge 6.16 2.36 19.15", "Ge 6.15 6.42 19.69", "Ge 3.68 6.44 19.96", "Ge 9.43 0.22 20.10", "Ge 6.98 0.29 20.17", "Ge 6.95 4.25 20.57", "Ge -0.43 4.28 20.62", "Ge -0.41 8.25 21.00", "Ge 6.97 8.24 21.12", "Ge 2.87 2.05 21.36", "Ge 0.41 2.12 21.45", "Ge 0.42 6.14 22.01", "Ge 2.87 6.17 22.19", "Ge 0.41 10.08 22.41", "Ge 6.15 0.02 22.48", "Ge 3.69 3.93 22.70", "Ge 6.14 3.96 22.89", "Ge 6.14 7.99 23.45", "Ge 3.68 8.05 23.54", "Ge -0.41 1.86 23.78", "Ge 6.96 1.85 23.89", "Ge 6.99 5.82 24.28", "Ge -0.39 5.86 24.33", "Ge -0.43 9.82 24.72", "Ge -2.88 9.88 24.80", "Ge 2.87 3.66 24.94", "Ge 0.40 3.68 25.21", "Ge 0.40 7.74 25.74", "Ge 2.87 7.79 25.86", "Ge 3.68 1.61 25.99", "Ge 6.12 1.55 26.24", "Ge 3.71 5.53 26.26", "Ge 6.15 5.56 26.56", "Ge 6.19 9.63 27.15", "Ge 3.72 9.59 27.41", "Ge -0.54 3.38 27.53", "Ge 6.87 3.43 27.62", "Ge 6.92 7.45 27.97", "Ge -0.36 7.48 28.08", "Ge 2.73 2.06 28.16", "Ge 2.76 4.57 28.23", "Ge 0.42 1.38 28.63", "Ge 0.47 5.25 28.71"]}, "notes_on_the_results": {"doubts": ["Few or none of the search's random starts led straight to this form, so a lower one may well exist.", "The grains are distorted even in their middles (an atom's neighbours lie up to 0.23 Å from their places), so the two boundaries interact. ", "Its other forms may differ from it only in their grains' thickness.", "In r²SCAN and HSE06 the cleaved cell is spin-polarised."]}, "run_times": ["search for the boundary's low forms, on Tersoff's potential for silicon (in LAMMPS) and the learned potential PET-MAD: 1,334 s on 16 vCPUs (AMD EPYC).", "search for the boundary's low forms, on Kumagai's potential for silicon (in LAMMPS) and the learned potential PET-MAD: 1,412 s on 16 vCPUs (AMD EPYC).", "r²SCAN relaxation of the bulk, in our DFT code (2 atoms): 6 s on 16 vCPUs (AMD EPYC).", "r²SCAN relaxation of one form of the boundary, with single points of it and of the perfect crystal, in our DFT code, 4 runs (128 to 134 atoms): 188 to 492 s each on 16 vCPUs (Intel Xeon).", "r²SCAN single points of the bicrystal and the perfect crystal, in our DFT code, 3 runs (128 to 132 atoms): 604 to 1,872 s each on 16 vCPUs (Intel Xeon).", "search for the weakest cut, on the learned potential PET-MAD (128 atoms): 145 s on 16 vCPUs (AMD EPYC).", "r²SCAN relaxation and single point of the cleaved cell, in our DFT code, 3 runs (62 to 128 atoms): 563 to 1,635 s each on 16 vCPUs (AMD EPYC, Intel Xeon).", "HSE06 relaxation of the bulk, in our DFT code (2 atoms): 26 s on 16 vCPUs (AMD EPYC).", "HSE06 single points of the bicrystal and the perfect crystal, in our DFT code (128 atoms): 60 s on one H100.", "HSE06 single point of the cleaved cell, in our DFT code (128 atoms): 60 s on one H100.", "PBEsol relaxation of the bulk, in our DFT code (2 atoms): 5 s on 16 vCPUs (AMD EPYC).", "PBEsol single points of the bicrystal and the perfect crystal, in our DFT code (128 atoms): 283 s on 16 vCPUs (AMD EPYC).", "PBEsol single point of the cleaved cell, in our DFT code (128 atoms): 1,458 s on 16 vCPUs (Intel Xeon).", "search for the perfect crystal's weakest flat cut, on the learned potential PET-MAD (62 atoms): 28 s on 8 vCPUs (AMD EPYC)."]}